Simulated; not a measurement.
{"step": "SiI2CH3* → CH3* + SiI2*", "face": "tetragonal MoSi₂(110)", "method": "r²SCAN+rVV10 single points in two plane-wave PAW programs, our DFT code and VASP 6.6.1 (at 600 eV, mostly on its GW or hard potentials, with real-space projectors and from a rough start in RPBE), on a saddle and the minima on its two sides, as rev-vdW-DF2 made them from a learned potential's path. They share the slab of 84 atoms, the k-mesh and the smearing. Both values are without spin, so that they can be compared. rev-vdW-DF2 found no moment at the saddle, though r²SCAN may have a lower, magnetic state. The minima needn't be the lowest states of the reactants and products, and a star marks what is adsorbed. This tests the programs, and says nothing of the functional's own error.", "bonded": {"before": "Si to 1 Mo and 1 Si; I to 1 Mo (×2)", "top": "C to 1 Si; Si to 1 Mo and 1 Si; I to 1 Mo", "after": "C to 1 Si; Si to 1 Mo and 2 Si; I to 1 Mo (×2)"}, "top_above_the_minimum_before_it_eV": {"our DFT code": 2.108, "VASP": 2.1, "difference": "0.008 eV, 0.4% of their mean size"}, "top_above_the_minimum_after_it_eV": {"our DFT code": 1.271, "VASP": 1.284, "difference": "0.013 eV, 1.0% of their mean size"}, "run_times": ["r²SCAN+rVV10 single point on a slab in our DFT code, with a search for lower electronic states, 3 runs (91 atoms): 143 to 181 s each on 16 vCPUs (AMD EPYC, Intel Xeon)."]}